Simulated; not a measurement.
{"formula": "Fr2CdSe2", "space_group": "Ibam", "property": "Bader charges", "method": {"name": "r²SCAN+rVV10, with Bader's analysis of the density", "program": "our DFT code", "known_error": "In our tests on over 100 crystals, our DFT code's and VASP's mean charges of an element differed by 0.01 e in the median, and by about 0.3 e at most, in perchlorates, where our DFT code's match a calculation with all the electrons."}, "notes": ["A Bader charge is not an oxidation state: in a salt it's usually smaller, and in an alloy it also counts how the atoms share the space.", "Our own script averages the atoms' charges, and gives any maximum of the density on a bond between two like atoms of a non-metal or metalloid to those atoms.", "The values leave out spin–orbit coupling.", "The remaining notes are on the crystal's structure and ground state.", "Nearly all the compounds of Fr from which the hull is built are copies of like elements' compounds, so a missing competing phase is likelier than usual.", "The gap in r²SCAN+rVV10 is typically 20 to 30% too narrow, by our tests."], "structure": {"cell": {"a": 7.643, "b": 14.714, "c": 6.996}, "sites": [["Fr", "8j", 0.1667, 0.3519, 0], ["Cd", "4a", 0, 0, 0.25], ["Se", "8j", 0.1856, 0.0997, 0]], "relaxed_in": "r²SCAN+rVV10", "starting_structure": "a guess, made by putting other elements into another crystal's structure, with its cell estimated from like compounds, by learned potentials and a fit to DFT's volumes"}, "values": {"mean_charges_e": {"Fr": 0.78, "Cd": 0.71, "Se": -1.13}, "mean_basin_volumes_Å3": {"Fr": 45.6, "Cd": 19.9, "Se": 42.3}}, "ground_state": {"method": "r²SCAN+rVV10", "program": "our DFT code", "energy_above_hull_meV_per_atom": 0, "magnetic_order": "none"}, "run_times": {"this_property": ["Our DFT code, r²SCAN+rVV10 single point with Bader charges (10 atoms, 96 k-points): 70 s on 4 vCPUs (Intel Xeon)."]}}